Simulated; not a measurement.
{"material": "Fm-3m LaBi(100) on P6₃/mmc WSe₂(0001)", "family": "metals on semiconductors and insulators", "design": {"substrate": "WSe2", "film": "LaBi", "fit": 1}, "method": "One abrupt interface between two stoichiometric slabs in vacuum, at 0 K, with the film strained to the substrate. Indices are on the axes of each space group's standard setting. Each crystal was relaxed beforehand in r²SCAN+rVV10 in VASP. The learned potential PET-MAD ranked its faces and endings, and with D3 chose the arrangement, and but for magnetic metals and some other magnets set the film's thinning and inner displacements and each slab's far face, which DFT holds as they are. r²SCAN+rVV10 in our DFT code (PAW, 480 eV, dipole correction) relaxed up to 6 Å on each side of the interface, and the same atoms of each slab alone, for up to three pairs of endings. The values are those of the pair with the highest work of separation less the cost of its two cuts, which is the potential's less what the bare slabs gain in DFT. Band edges are those of the unstrained bulk crystals in HSE06, plus any spin–orbit shift from r²SCAN in VASP, lined up by the atoms' potentials in each slab's middle, and followed to the interface along any field there.", "check_against_measurements": {"summary": "The barriers were compared with published measurements on 249 pairs, whatever face was measured and with a pair's two barriers related by its measured gap, and were 0.45 eV off for electrons and 0.53 for holes (root mean square), with the largest misses on wide gaps. Their differences between two substrates under one metal beat predicting none, though for electrons only narrowly without the gaps of over 5 eV, but those between two metals on one substrate didn't: they were 0.44 eV off against 0.38, though 70% of those measured at 0.2 eV or more had the right sign. The works were compared with those of 62 pairs, mostly from liquid drops on ceramics or glass and then raised by 28% (the median by which the solid metals' calculated surface energies exceed their liquids' measured surface tensions), and were 0.76 J/m² too high on average, most of all on nitrides, SiC and diamond, and their differences were worse than predicting none (1.04 against 0.54 J/m²). The dipole is unchecked. Where two metals' barriers were calculated to differ by 0.65 eV or more, the measured difference was typically a third of that, so a ranking of metals is the calculation's, and may not hold in real contacts. The 25 electron barriers that were calculated at 0.6 eV or less, with 1.5 eV or more for holes, were 0.5 eV too low on average. About a fifth of the library was added after this comparison: most of its magnets, ordered alloys and semimetals, every crystal of over 24 atoms, and those with Pr, Nd or a noble gas. Eleven electron barriers with those metals, seven of them Cr's, were then 0.77 eV off, or 0.43 without Cr on BN, which was 2.2 eV too low. Three more were stopped unfinished.", "properties": {"electron barrier": {"bar": "missed, with an error in a change of substrate of 0.63 eV, against a bar of 0.40 and 1.31 for predicting no change", "least_change_taken_as_resolved": "0.65 eV"}, "hole barrier": {"bar": "missed, with an error in a change of substrate of 0.80 eV, against a bar of 0.40 and 1.71 for predicting no change", "least_change_taken_as_resolved": "0.8 eV"}}, "failed": {"a barrier's change between two metals on one substrate": "an error of 0.44 eV, against a bar of 0.40 and 0.38 for predicting no change", "work of separation": "an error in a change of 1.04 J/m², against a bar of 0.45 and 0.54 for predicting no change"}}, "known_limit": "Against measurements of liquid metals on crystals with a gap, this method's works of separation did worse than predicting no change. They are those of ideal, clean faces, and can be many times the measured ones, above all on diamond, SiC and nitrides.", "warnings": ["Nothing tests how far the two crystals would react in time, or whether this interface could be grown. Other faces, endings or oxygen contents can give very different values."], "caution": "Some of these results are doubtful; see the notes after them.", "substrate": {"formula": "WSe2", "space_group": "P6_3/mmc", "lattice_lengths_A": [3.299, 3.299, 13.083], "face": "(0001)", "cells_in_the_ending": 1, "outer_planes_before_relaxing": "Se, W at 1.7 Å", "on_the_relaxed_bare_face": "each element's outermost atom lies at a depth of 0.0 Å for Se and 1.7 Å for W", "hse06_gap_eV": 1.42, "r2scan_rvv10_gap_without_spin_orbit_coupling_eV": 1.12, "spin_orbit_coupling_included": true, "bare_ionisation_energy_eV": 5.12, "bare_electron_affinity_eV": 3.7}, "film": {"formula": "LaBi", "space_group": "Fm-3m", "lattice_lengths_A": [6.63, 6.63, 6.63], "face": "(100)", "cells_in_the_ending": 1, "outer_planes_before_relaxing": "LaBi, LaBi at 3.3 Å", "on_the_relaxed_bare_face": "each element's outermost atom lies at a depth of 0.0 Å for Bi and 0.2 Å for La", "note": "The lattice lengths are the unstrained crystal's, and the bare levels the strained film's.", "bare_work_function_eV": 3.84}, "fit": "5 cells of LaBi(100) on 12 of WSe₂(0001), with [001] along [11-20], in 113.1 Å² and 184 atoms; the film is strained by +3.4% and −0.5% in the plane and −0.2% along its normal", "values": {"electron_barrier_eV": 0.3, "hole_barrier_eV": 1.11, "work_of_separation_J_per_m2": 0.42, "shortest_distance_across_A": 3.4, "interface_dipole_eV": -0.16}, "standard_errors": {"electron_barrier_eV": 0.21, "hole_barrier_eV": 0.21, "interface_dipole_eV": 0.21}, "definitions": {"electron_barrier_eV": "The substrate's conduction edge less the Fermi level.", "hole_barrier_eV": "The Fermi level less the substrate's valence edge.", "work_of_separation_J_per_m2": "The energy to part the interface into two relaxed slabs, with the film still strained.", "shortest_distance_across_A": "The shortest distance between an atom of the substrate and one of the film.", "interface_dipole_eV": "How far joining raises the film's levels against the substrate's, from where a common vacuum level puts them.", "standard_errors": "Rough allowances for tied endings, a field in a slab, charge in r²SCAN's bands or a semimetal's gap on the k-mesh. They aren't statistical, and leave out the method's own error."}, "search": ["the learned potential PET-MAD, with D3's dispersion, relaxed 32 placings, and has a work of separation of 0.51 J/m² for this one", "WSe₂ ends, before relaxing and in one cell of its face, in Se, W at 1.7 Å", "LaBi ends, before relaxing and in one cell of its face, in LaBi, LaBi at 3.3 Å"], "other_endings": [], "bonding": "shortest distance across 3.40 Å (La–Se, the film's atom first); contacts within 1.17 times their covalent radii and 0.7 Å of both atoms' shortest: La–Se 7.1 per nm² at 3.40–3.81 Å", "structure": {"cell_A": [[6.599, 0.0, 0.0], [-3.299, 17.144, 0.0], [0.0, 0.0, 50.4]], "symbols": "Se W Se Se W Se Se W Se Se W Se Se W Se Se W Se Se W Se Se W Se Se W Se Se W Se Se W Se Se W Se Se W Se Se W Se Se W Se Se W Se Se W Se Se W Se Se W Se Se W Se Se W Se Se W Se Se W Se Se W Se Se W Se Se W Se Se W Se Se W Se Se W Se Se W Se Se W Se Se W Se Se W Se Se W Se Se W Se Se W Se Se W Se Se W Se Se W Se Se W Se Se W Se Se W Se Se W Se Se W Se Se W Se Se W Se Se W Se Se W Se La Bi La Bi La Bi La Bi La Bi La Bi La Bi La Bi La Bi La Bi La Bi La Bi La Bi La Bi La Bi La Bi La Bi La Bi La Bi La Bi", "substrate_atoms": 144, "positions_from_the_learned_potential_A": [[1.66, 0.95, 7.07], [0.0, 1.9, 8.73], [1.65, 0.95, 10.4], [-0.0, 1.9, 13.71], [1.65, 0.95, 15.38], [-0.0, 1.9, 17.04], [1.65, 0.95, 20.25], [-0.0, 1.9, 21.92], [1.65, 0.95, 23.59], [-0.01, 1.9, 26.9], [1.64, 0.96, 28.56], [-0.01, 1.93, 30.22], [4.96, 0.95, 7.07], [3.3, 1.9, 8.73], [4.95, 0.95, 10.4], [3.3, 1.9, 13.71], [4.95, 0.95, 15.38], [3.3, 1.9, 17.04], [4.95, 0.95, 20.25], [3.3, 1.9, 21.92], [4.95, 0.95, 23.59], [3.29, 1.88, 26.87], [4.94, 0.96, 28.56], [3.29, 1.96, 30.17], [3.31, 3.8, 7.07], [1.65, 4.76, 8.73], [3.3, 3.8, 10.4], [1.65, 4.76, 13.71], [3.3, 3.81, 15.38], [1.65, 4.76, 17.04], [3.3, 3.81, 20.25], [1.65, 4.76, 21.92], [3.3, 3.81, 23.59], [1.62, 4.77, 26.84], [3.29, 3.83, 28.48], [1.67, 4.78, 30.17], [1.66, 6.66, 7.07], [0.0, 7.61, 8.73], [1.65, 6.66, 10.4], [-0.0, 7.62, 13.71], [1.65, 6.67, 15.38], [-0.0, 7.62, 17.04], [1.65, 6.67, 20.25], [-0.0, 7.62, 21.92], [1.65, 6.67, 23.59], [-0.01, 7.66, 26.87], [1.64, 6.67, 28.51], [-0.01, 7.61, 30.19], [0.01, 9.52, 7.07], [-1.65, 10.47, 8.73], [0.0, 9.52, 10.4], [-1.65, 10.48, 13.71], [-0.0, 9.52, 15.38], [-1.65, 10.48, 17.04], [-0.0, 9.52, 20.25], [-1.65, 10.48, 21.92], [-0.0, 9.52, 23.59], [-1.65, 10.51, 26.9], [-0.01, 9.55, 28.57], [-1.69, 10.47, 30.24], [0.01, 3.8, 7.07], [4.95, 4.76, 8.73], [0.0, 3.8, 10.4], [4.95, 4.76, 13.71], [-0.0, 3.81, 15.38], [4.95, 4.76, 17.04], [-0.0, 3.81, 20.25], [4.95, 4.76, 21.92], [-0.0, 3.81, 23.59], [4.96, 4.77, 26.84], [-0.01, 3.83, 28.55], [4.91, 4.78, 30.17], [4.96, 6.66, 7.07], [3.3, 7.61, 8.73], [4.95, 6.66, 10.4], [3.3, 7.62, 13.71], [4.95, 6.67, 15.38], [3.3, 7.62, 17.04], [4.95, 6.67, 20.25], [3.3, 7.62, 21.92], [4.95, 6.67, 23.59], [3.29, 7.64, 26.84], [4.94, 6.67, 28.51], [3.29, 7.61, 30.14], [3.31, 9.52, 7.07], [1.65, 10.47, 8.73], [3.3, 9.52, 10.4], [1.65, 10.48, 13.71], [3.3, 9.52, 15.38], [1.65, 10.48, 17.04], [3.3, 9.52, 20.25], [1.65, 10.48, 21.92], [3.3, 9.52, 23.59], [1.63, 10.51, 26.9], [3.29, 9.54, 28.53], [1.67, 10.47, 30.23], [1.66, 12.37, 7.07], [0.0, 13.33, 8.73], [1.65, 12.37, 10.4], [-0.0, 13.33, 13.71], [1.65, 12.38, 15.38], [-0.0, 13.33, 17.04], [1.65, 12.38, 20.25], [-0.0, 13.33, 21.92], [1.65, 12.38, 23.59], [-0.01, 13.35, 26.93], [1.64, 12.39, 28.59], [-0.01, 13.36, 30.25], [0.01, 15.23, 7.07], [-1.65, 16.18, 8.73], [0.0, 15.23, 10.4], [-1.65, 16.19, 13.71], [-0.0, 15.24, 15.38], [-1.65, 16.19, 17.04], [-0.0, 15.24, 20.25], [-1.65, 16.19, 21.92], [-0.0, 15.24, 23.59], [-1.67, 16.18, 26.92], [-0.01, 15.27, 28.59], [-1.66, 16.22, 30.26], [-1.64, 12.37, 7.07], [3.3, 13.33, 8.73], [-1.65, 12.37, 10.4], [3.3, 13.33, 13.71], [-1.65, 12.38, 15.38], [3.3, 13.33, 17.04], [-1.65, 12.38, 20.25], [3.3, 13.33, 21.92], [-1.65, 12.38, 23.59], [3.29, 13.35, 26.94], [-1.66, 12.39, 28.59], [3.29, 13.32, 30.25], [3.31, 15.23, 7.07], [1.65, 16.18, 8.73], [3.3, 15.23, 10.4], [1.65, 16.19, 13.71], [3.3, 15.24, 15.38], [1.65, 16.19, 17.04], [3.3, 15.24, 20.25], [1.65, 16.19, 21.92], [3.3, 15.24, 23.59], [1.65, 16.18, 26.92], [3.29, 15.25, 28.61], [1.64, 16.22, 30.26], [-0.01, 4.61, 43.18], [-0.0, 8.04, 43.33], [3.29, 4.61, 40.05], [-0.01, 4.61, 39.98], [-0.01, 4.61, 36.7], [3.29, 4.61, 36.66], [3.29, 4.6, 33.29], [-0.01, 4.62, 33.5], [-0.01, 11.47, 43.18], [-0.0, 14.9, 43.33], [3.29, 11.47, 40.05], [-0.01, 11.46, 39.98], [-0.01, 11.51, 36.71], [3.29, 11.46, 36.67], [3.29, 11.48, 33.23], [-0.01, 11.49, 33.51], [3.29, 8.04, 43.18], [3.3, 11.47, 43.33], [-0.01, 8.04, 40.05], [3.29, 8.03, 39.98], [3.29, 8.05, 36.72], [-0.01, 8.04, 36.74], [-0.01, 8.09, 33.48], [3.29, 8.07, 33.5], [3.29, 1.18, 43.18], [3.3, 4.61, 43.33], [-0.01, 1.18, 40.05], [3.29, 1.18, 39.98], [3.29, 1.19, 36.73], [-0.01, 1.18, 36.72], [-0.01, 1.13, 33.42], [3.29, 1.13, 33.53], [3.29, 14.9, 43.18], [-0.0, 1.18, 43.33], [-0.01, 14.89, 40.05], [3.29, 14.89, 39.98], [3.29, 14.88, 36.72], [-0.01, 14.9, 36.67], [-0.01, 14.92, 33.23], [3.29, 14.9, 33.54]], "relaxed_positions_A": [[1.66, 0.95, 7.07], [0.0, 1.9, 8.73], [1.65, 0.95, 10.4], [0.0, 1.9, 13.71], [1.65, 0.95, 15.38], [0.0, 1.9, 17.04], [1.65, 0.95, 20.25], [0.0, 1.9, 21.92], [1.65, 0.95, 23.59], [-0.01, 1.91, 26.85], [1.65, 0.95, 28.5], [-0.01, 1.91, 30.18], [4.96, 0.95, 7.07], [3.3, 1.9, 8.73], [4.95, 0.95, 10.4], [3.3, 1.9, 13.71], [4.95, 0.95, 15.38], [3.3, 1.9, 17.04], [4.95, 0.95, 20.25], [3.3, 1.9, 21.92], [4.95, 0.95, 23.59], [3.29, 1.89, 26.8], [4.93, 0.95, 28.5], [3.29, 1.93, 30.13], [3.31, 3.8, 7.07], [1.65, 4.76, 8.73], [3.3, 3.8, 10.4], [1.65, 4.76, 13.71], [3.3, 3.81, 15.38], [1.65, 4.76, 17.04], [3.3, 3.81, 20.25], [1.65, 4.76, 21.92], [3.3, 3.81, 23.59], [1.63, 4.76, 26.81], [3.29, 3.81, 28.44], [1.67, 4.77, 30.15], [1.66, 6.66, 7.07], [0.0, 7.61, 8.73], [1.65, 6.66, 10.4], [0.0, 7.62, 13.71], [1.65, 6.67, 15.38], [0.0, 7.62, 17.04], [1.65, 6.67, 20.25], [0.0, 7.62, 21.92], [1.65, 6.67, 23.59], [-0.01, 7.64, 26.84], [1.65, 6.67, 28.47], [-0.01, 7.61, 30.17], [0.01, 9.52, 7.07], [-1.65, 10.47, 8.73], [0.0, 9.52, 10.4], [-1.65, 10.48, 13.71], [0.0, 9.52, 15.38], [-1.65, 10.48, 17.04], [0.0, 9.52, 20.25], [-1.65, 10.48, 21.92], [0.0, 9.52, 23.59], [-1.65, 10.49, 26.83], [-0.01, 9.54, 28.52], [-1.68, 10.47, 30.18], [0.01, 3.8, 7.07], [4.95, 4.76, 8.73], [0.0, 3.8, 10.4], [4.95, 4.76, 13.71], [0.0, 3.81, 15.38], [4.95, 4.76, 17.04], [0.0, 3.81, 20.25], [4.95, 4.76, 21.92], [0.0, 3.81, 23.59], [4.96, 4.76, 26.81], [-0.01, 3.82, 28.51], [4.91, 4.77, 30.15], [4.96, 6.66, 7.07], [3.3, 7.61, 8.73], [4.95, 6.66, 10.4], [3.3, 7.62, 13.71], [4.95, 6.67, 15.38], [3.3, 7.62, 17.04], [4.95, 6.67, 20.25], [3.3, 7.62, 21.92], [4.95, 6.67, 23.59], [3.29, 7.62, 26.79], [4.93, 6.67, 28.47], [3.29, 7.62, 30.12], [3.31, 9.52, 7.07], [1.65, 10.47, 8.73], [3.3, 9.52, 10.4], [1.65, 10.48, 13.71], [3.3, 9.52, 15.38], [1.65, 10.48, 17.04], [3.3, 9.52, 20.25], [1.65, 10.48, 21.92], [3.3, 9.52, 23.59], [1.63, 10.49, 26.83], [3.29, 9.52, 28.47], [1.67, 10.47, 30.18], [1.66, 12.37, 7.07], [0.0, 13.33, 8.73], [1.65, 12.37, 10.4], [0.0, 13.33, 13.71], [1.65, 12.38, 15.38], [0.0, 13.33, 17.04], [1.65, 12.38, 20.25], [0.0, 13.33, 21.92], [1.65, 12.38, 23.59], [-0.01, 13.34, 26.85], [1.64, 12.38, 28.51], [-0.01, 13.35, 30.18], [0.01, 15.23, 7.07], [-1.65, 16.18, 8.73], [0.0, 15.23, 10.4], [-1.65, 16.19, 13.71], [0.0, 15.24, 15.38], [-1.65, 16.19, 17.04], [0.0, 15.24, 20.25], [-1.65, 16.19, 21.92], [0.0, 15.24, 23.59], [-1.67, 16.19, 26.84], [-0.01, 15.25, 28.5], [-1.65, 16.2, 30.19], [-1.64, 12.37, 7.07], [3.3, 13.33, 8.73], [-1.65, 12.37, 10.4], [3.3, 13.33, 13.71], [-1.65, 12.38, 15.38], [3.3, 13.33, 17.04], [-1.65, 12.38, 20.25], [3.3, 13.33, 21.92], [-1.65, 12.38, 23.59], [3.29, 13.34, 26.85], [-1.66, 12.38, 28.51], [3.29, 13.32, 30.19], [3.31, 15.23, 7.07], [1.65, 16.18, 8.73], [3.3, 15.23, 10.4], [1.65, 16.19, 13.71], [3.3, 15.24, 15.38], [1.65, 16.19, 17.04], [3.3, 15.24, 20.25], [1.65, 16.19, 21.92], [3.3, 15.24, 23.59], [1.65, 16.19, 26.84], [3.29, 15.23, 28.53], [1.63, 16.2, 30.19], [-0.01, 4.62, 43.24], [-0.01, 8.05, 43.39], [3.29, 4.62, 40.11], [-0.01, 4.62, 40.04], [-0.01, 4.62, 36.76], [3.29, 4.62, 36.77], [3.29, 4.62, 33.49], [-0.01, 4.62, 33.49], [-0.01, 11.48, 43.24], [-0.01, 14.91, 43.39], [3.29, 11.48, 40.11], [-0.01, 11.47, 40.04], [-0.01, 11.48, 36.75], [3.29, 11.47, 36.76], [3.29, 11.48, 33.46], [-0.01, 11.47, 33.47], [3.29, 8.05, 43.24], [3.29, 11.48, 43.39], [-0.01, 8.05, 40.11], [3.29, 8.04, 40.04], [3.29, 8.04, 36.78], [-0.01, 8.05, 36.8], [-0.01, 8.04, 33.54], [3.29, 8.06, 33.5], [3.29, 1.19, 43.24], [3.29, 4.62, 43.39], [-0.01, 1.19, 40.11], [3.29, 1.19, 40.04], [3.29, 1.19, 36.77], [-0.01, 1.19, 36.8], [-0.01, 1.19, 33.53], [3.29, 1.17, 33.49], [3.29, 14.91, 43.24], [-0.01, 1.19, 43.39], [-0.01, 14.9, 40.11], [3.29, 14.9, 40.04], [3.29, 14.9, 36.76], [-0.01, 14.9, 36.76], [-0.01, 14.91, 33.44], [3.29, 14.92, 33.5]], "largest_force_eV_per_A": 0.066}, "notes_on_the_results": {"warnings": ["LaBi has few states at its Fermi level, which its faces, strain or doping can therefore move, and it's calculated without spin–orbit coupling. On this k-mesh its slab shows a gap of 0.41 eV, within which that level is unsure, and the standard errors allow half of it."]}, "run_times": ["structure search with the learned potential PET-MAD and D3 (184 atoms): 234 s on 16 vCPUs (AMD EPYC).", "r²SCAN+rVV10 potentials and edges of a bulk crystal in our DFT code (6 atoms): 6 s on 16 vCPUs (AMD EPYC).", "HSE06 band edges of a bulk crystal in our DFT code (6 atoms): 15 s on 16 vCPUs (AMD EPYC).", "r²SCAN+rVV10 relaxation of a slab in our DFT code, 3 runs (40 to 184 atoms): 200 to 3,623 s each on 16 vCPUs (Intel Xeon).", "r²SCAN+rVV10 single point of a slab in our DFT code (184 atoms): 465 s on 60 vCPUs (Intel Xeon).", "r²SCAN+rVV10 single point of a slab in our DFT code, 2 runs (40 to 144 atoms): 136 to 743 s each on 16 vCPUs (Intel Xeon)."]}